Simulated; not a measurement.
{"series": "The size of Zn on a site of Al in crystals with a gap, at the charge +1", "what_changes": "the host", "about": "These values are gathered from the members' own records, and the series may have further members that aren't given here. A pair of members is compared in the methods that have both. The methods disagree on it if two put it in opposite orders, each by more than any stated margin, and it's otherwise too close to tell if one is within that margin. Signs are counted likewise. A percentage is null where the mean size is within the margin. Agreement between methods doesn't show that they're right.", "quantities": [{"quantity": "the relaxation volume with the Fermi level tied to the conduction band's edge, in Å³", "methods_and_checks": ["Plane-wave PAW DFT, from supercells' stresses, with each method on its own lattice. Against measurements, and as a share of their mean size, HSE06 missed the volumes of 12 dopants in Si, Ge, GaAs and diamond by 20% on average, the pressure shifts of 16 levels in Si, Ge, GaAs and InP by 19%, and the traceless dipoles of 6 defects in Si and diamond by 26%, with every clear sign right. Most of those levels' shifts are largely the band's own. No other host was checked, and so no oxide or nitride."], "members": [{"member": "rhombohedral LaAlO3", "HSE06": 6.3, "DD-r²SCAN": 5.8, "r²SCAN": 5.1, "HSEsol": 5.0}, {"member": "wurtzite AlN", "HSE06": 11.6, "DD-r²SCAN": 11.9, "r²SCAN": 10.5}, {"member": "α-Al2O3", "HSE06": 12.8, "r²SCAN": 12.2, "HSEsol": 12.0}], "agreement": {"margin": 0.7, "all methods": {"on_each_member's_sign": {"agree": 3, "disagree": 0}, "on_each_pair's_order": {"agree": 3, "disagree": 0}}, "r²SCAN against HSE06": {"on_each_member's_sign": {"agree": 3, "disagree": 0}, "on_each_pair's_order": {"agree": 3, "disagree": 0}, "mean_difference": -0.967, "mean_absolute_difference_as_percent_of_the_mean_size": 9.4, "mean_absolute_difference_in_changes_between_members_as_percent_of_their_mean_size": 9.2}, "DD-r²SCAN against HSE06": {"on_each_member's_sign": {"agree": 2, "disagree": 0}, "on_each_pair's_order": {"agree": 1, "disagree": 0}, "mean_difference": -0.1, "mean_absolute_difference_as_percent_of_the_mean_size": 4.5, "mean_absolute_difference_in_changes_between_members_as_percent_of_their_mean_size": 15.1}, "HSEsol against HSE06": {"on_each_member's_sign": {"agree": 2, "disagree": 0}, "on_each_pair's_order": {"agree": 1, "disagree": 0}, "mean_difference": -1.05, "mean_absolute_difference_as_percent_of_the_mean_size": 11.0, "mean_absolute_difference_in_changes_between_members_as_percent_of_their_mean_size": 7.7}}}]}